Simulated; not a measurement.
{"formula": "Ta6MnIn", "space_group": "Pm-3", "property": "plasma frequency and Fermi velocity", "method": {"name": "r²SCAN", "program": "The DFT code and BoltzTraP2 26.3.1", "known_error": "In our tests on 28 metals, its plasma frequencies missed the measured ones by 13% in the median and were mostly too high, most of all in the magnets Fe and FeSn, at 1.7 and 2.6 times the measured."}, "notes": ["BoltzTraP2 interpolated the bands from 226 irreducible k-points. The sums over the Fermi surface are at 300 K, without spin–orbit coupling. The plasma frequency is Drude's, unscreened. All electrons are taken to have one mean free path λ, which isn't calculated. Correlations that make electrons heavier are left out.", "These are the figures of the magnetic order that is given, and can change much with that order.", "The remaining notes are on the crystal's structure and ground state.", "r²SCAN can give a metal moments that are too large, or that the real one lacks, and can choose the wrong order."], "values": {"plasma_frequency_eV": 3.2, "rms_fermi_velocity_1e5_m_per_s": 3.41, "resistivity_times_mean_free_path_1e-16_ohm_m2": 18.0, "spin_polarisation_of_current_percent": 51}, "structure": {"cell": {"a": 5.223}, "sites": [["Ta", "6f", 0.2445, 0, 0.5], ["Mn", "1a", 0, 0, 0], ["In", "1b", 0.5, 0.5, 0.5]], "relaxed_in": "r²SCAN", "starting_structure": "a guess, made by putting other elements into a known structure and scaling its cell"}, "ground_state": {"method": "r²SCAN", "program": "dft", "energy_above_hull_meV_per_atom": 67, "magnetic_order": "ferrimagnetic"}, "notes_on_the_results": {"notes": ["The mean plasma frequency is 2.78 eV for the majority spin and 1.58 eV for the minority spin, which add in squares. In these sums the two spins have 0.32 and 0.28 states per eV and atom, with root-mean-square velocities of 4.04 and 2.48 × 10⁵ m/s. With one relaxation time, the current's spin polarisation is 51%, in favour of the majority spin."]}, "run_times": {"this_property": ["r²SCAN single point with band energies, 5 runs (8 atoms, 686 k-points, spin-polarised): from 9 s (bands at 38 k-points) to 27 s (bands at 320 k-points) on 16 vCPUs (AMD EPYC), summing to 84 s.", "BoltzTraP2, band interpolation and Boltzmann transport, 3 runs (8 atoms): from 6 s (13 bands, 90 irreducible k-points) to 7 s (14 bands, 226 irreducible k-points) on 4 vCPUs (AMD EPYC), summing to 20 s.", "Together these used 24 vCPU-minutes."]}}